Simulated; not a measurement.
{"series": "Wet etching by OH⁻ with N(CH₃)₄⁺, with 3 further water molecules: Si–H, with H or OH on the centre", "what_changes": "the number of OH groups on the centre", "about": "These values are gathered from the members' own records, and the series may have further members that aren't given here. A pair of members is compared in the methods that have both. The methods disagree on it if two put it in opposite orders, each by more than any stated margin, and it's otherwise too close to tell if one is within that margin. Signs are counted likewise. A percentage is null where the mean size is within the margin. Agreement between methods doesn't show that they're right.", "quantities": [{"quantity": "the free-energy barrier at 25 °C, in kJ/mol, as the largest rise from the separate reactants, their complex or an intermediate", "methods_and_checks": ["Each cluster is a free molecule, whose name gives the bond that breaks after a dash, or as atoms 1 and 2 of its SMILES, and one step's rate isn't a film's etch rate. The functionals' values are def2-TZVPD single points by PySCF 2.15.1, in SMD water unless another continuum is named, on B3LYP-D4's structures, which a learned potential proposed, and with B3LYP-D4's vibrations. Any CCSD(T) is Psi4 1.11's DLPNO, with MP2's correction to the basis limit and ωB97M-V's solvation. The separate reactants are the cluster alone, and the etchant with its waters, each at 1 mol/L but for water, which is pure. Every method's barrier is along the path whose top is the lowest found by ωB97M-V, though it may start from a minimum beside that path, and every method's highest free energy is on that same path, which needn't be the lowest by the other methods. These calculations missed their check against measurements. ωB97M-V's barriers are 13 kJ/mol (17%) off on average for molecules in water, and order 49 of 53 clearly different pairs rightly, but its differences are about as far off as the measured ones are large. Against films' etch rates it's 27 kJ/mol (30%) off for Si, Ge and their compounds, and 44 (54%) too low for metals' oxides. It orders only 24 of 35 clear pairs of films rightly, and wrongly makes nitride faster than silica in dilute HF, and Ge slower than Si in H₂O₂.", "Water's own path also runs in such a bath, so a barrier above water's doesn't mean that this etchant slows the step.", "The etchant's parts start together, and the cost of bringing them together from a dilute bath is left out."], "members": [{"member": "SiH₃–H", "note": "Associative. Its zero leaves out the coming together of C₄H₁₂N⁺ and OH⁻ from a dilute bath, whose free energy is +6 kJ/mol by ωB97M-V at 1 mol/L, from three waters round each. Its record lists a doubt.", "ωB97M-V": 45.1, "PBE0-D3(BJ)": 46.7, "r²SCAN-D4": 46.9, "LC-ωPBE-D3(BJ)": 49.5, "ωB97M-V in C-PCM": 48.4}, {"member": "Si(OH)₃–H", "note": "Associative. Its zero leaves out the coming together of C₄H₁₂N⁺ and OH⁻ from a dilute bath, whose free energy is +6 kJ/mol by ωB97M-V at 1 mol/L, from three waters round each. Its record lists a doubt.", "ωB97M-V": 51.3, "PBE0-D3(BJ)": 56.4, "r²SCAN-D4": 54.9, "LC-ωPBE-D3(BJ)": 55.6, "ωB97M-V in C-PCM": 51.7}], "agreement": {"margin": 4.0, "all methods": {"on_each_member's_sign": {"agree": 2, "disagree": 0}, "on_each_pair's_order": {"agree": 0, "disagree": 0, "too_close_to_tell": 1}}, "PBE0-D3(BJ) against ωB97M-V": {"on_each_member's_sign": {"agree": 2, "disagree": 0}, "on_each_pair's_order": {"agree": 1, "disagree": 0}, "mean_difference": 3.35, "mean_absolute_difference_as_percent_of_the_mean_size": 7.0, "mean_absolute_difference_in_changes_between_members_as_percent_of_their_mean_size": 56.5}, "r²SCAN-D4 against ωB97M-V": {"on_each_member's_sign": {"agree": 2, "disagree": 0}, "on_each_pair's_order": {"agree": 1, "disagree": 0}, "mean_difference": 2.7, "mean_absolute_difference_as_percent_of_the_mean_size": 5.6, "mean_absolute_difference_in_changes_between_members_as_percent_of_their_mean_size": 29.0}, "LC-ωPBE-D3(BJ) against ωB97M-V": {"on_each_member's_sign": {"agree": 2, "disagree": 0}, "on_each_pair's_order": {"agree": 1, "disagree": 0}, "mean_difference": 4.35, "mean_absolute_difference_as_percent_of_the_mean_size": 9.0, "mean_absolute_difference_in_changes_between_members_as_percent_of_their_mean_size": 1.6}, "ωB97M-V in C-PCM against ωB97M-V": {"on_each_member's_sign": {"agree": 2, "disagree": 0}, "on_each_pair's_order": {"agree": 0, "disagree": 0, "too_close_to_tell": 1}, "mean_difference": 1.85, "mean_absolute_difference_as_percent_of_the_mean_size": 3.8, "mean_absolute_difference_in_changes_between_members_as_percent_of_their_mean_size": 46.8}}}, {"quantity": "the path's highest free energy above the separate reactants at 25 °C, in kJ/mol", "methods_and_checks": ["Each cluster is a free molecule, whose name gives the bond that breaks after a dash, or as atoms 1 and 2 of its SMILES, and one step's rate isn't a film's etch rate. The functionals' values are def2-TZVPD single points by PySCF 2.15.1, in SMD water unless another continuum is named, on B3LYP-D4's structures, which a learned potential proposed, and with B3LYP-D4's vibrations. Any CCSD(T) is Psi4 1.11's DLPNO, with MP2's correction to the basis limit and ωB97M-V's solvation. The separate reactants are the cluster alone, and the etchant with its waters, each at 1 mol/L but for water, which is pure. Every method's barrier is along the path whose top is the lowest found by ωB97M-V, though it may start from a minimum beside that path, and every method's highest free energy is on that same path, which needn't be the lowest by the other methods. These calculations missed their check against measurements. ωB97M-V's barriers are 13 kJ/mol (17%) off on average for molecules in water, and order 49 of 53 clearly different pairs rightly, but its differences are about as far off as the measured ones are large. Against films' etch rates it's 27 kJ/mol (30%) off for Si, Ge and their compounds, and 44 (54%) too low for metals' oxides. It orders only 24 of 35 clear pairs of films rightly, and wrongly makes nitride faster than silica in dilute HF, and Ge slower than Si in H₂O₂.", "Water's own path also runs in such a bath, so a barrier above water's doesn't mean that this etchant slows the step.", "The etchant's parts start together, and the cost of bringing them together from a dilute bath is left out."], "members": [{"member": "SiH₃–H", "ωB97M-V": 45.1, "PBE0-D3(BJ)": 46.7, "r²SCAN-D4": 46.9, "LC-ωPBE-D3(BJ)": 49.5, "ωB97M-V in C-PCM": 48.4}, {"member": "Si(OH)₃–H", "ωB97M-V": 32.2, "PBE0-D3(BJ)": 34.7, "r²SCAN-D4": 29.2, "LC-ωPBE-D3(BJ)": 41.1, "ωB97M-V in C-PCM": 24.6}], "agreement": {"margin": 4.0, "all methods": {"on_each_member's_sign": {"agree": 2, "disagree": 0}, "on_each_pair's_order": {"agree": 1, "disagree": 0}}, "PBE0-D3(BJ) against ωB97M-V": {"on_each_member's_sign": {"agree": 2, "disagree": 0}, "on_each_pair's_order": {"agree": 1, "disagree": 0}, "mean_difference": 2.05, "mean_absolute_difference_as_percent_of_the_mean_size": 5.3, "mean_absolute_difference_in_changes_between_members_as_percent_of_their_mean_size": 7.0}, "r²SCAN-D4 against ωB97M-V": {"on_each_member's_sign": {"agree": 2, "disagree": 0}, "on_each_pair's_order": {"agree": 1, "disagree": 0}, "mean_difference": -0.6, "mean_absolute_difference_as_percent_of_the_mean_size": 6.2, "mean_absolute_difference_in_changes_between_members_as_percent_of_their_mean_size": 37.2}, "LC-ωPBE-D3(BJ) against ωB97M-V": {"on_each_member's_sign": {"agree": 2, "disagree": 0}, "on_each_pair's_order": {"agree": 1, "disagree": 0}, "mean_difference": 6.65, "mean_absolute_difference_as_percent_of_the_mean_size": 17.2, "mean_absolute_difference_in_changes_between_members_as_percent_of_their_mean_size": 34.9}, "ωB97M-V in C-PCM against ωB97M-V": {"on_each_member's_sign": {"agree": 2, "disagree": 0}, "on_each_pair's_order": {"agree": 1, "disagree": 0}, "mean_difference": -2.15, "mean_absolute_difference_as_percent_of_the_mean_size": 14.1, "mean_absolute_difference_in_changes_between_members_as_percent_of_their_mean_size": 84.5}}}]}